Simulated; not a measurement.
{"title": "P (adatom) + Si (top layer) → P (top layer) + Si (adatom), on Si(001)-2×1, strained by −3.0% in its plane", "sort": "incorporation of an adatom", "process": "epitaxy on Si from the vapour, or its doping, pretreatment or contamination", "equation": "P (adatom) + Si (top layer) → P (top layer) + Si (adatom)", "surface": "Si(001)-2×1, strained by −3.0% in its plane: rows of dimers, eight to a cell. It is clean.", "series": [{"series": "incorporation of an adatom, as the strain changes (dopant: P; crystal: Si; face: (001)-2×1; cover: none)", "what_changes": "the strain", "here": "strained by −3.0% in its plane"}, {"series": "incorporation of an adatom, as the dopant changes (crystal: Si; face: (001)-2×1; cover: none; strain: strained by −3.0% in its plane)", "what_changes": "the dopant", "here": "P"}], "method": {"slab": "The slab has 7 atomic layers, and was built, before its strain, at the bulk's r²SCAN+rVV10 lattice constants. Its lowest two layers are held, as is the underside's ending of H. The top's reconstruction and cover were chosen, and weren't tested against others. For this record DFT relaxed all but the 64 held atoms of the slab's 145 (Si₁₁₂PH₃₂), in a periodic cell of 14.91 by 14.91 Å at 90° (2.22 nm²) that is 22.5 Å high.", "dft": "Plane-wave PAW DFT in our DFT code, with a cutoff of 510 eV (around which the plane waves fade out), the single k-point (0.25, 0.25), Gaussian smearing of 0.02 eV and a dipole correction. Structures were converged on r²SCAN+rVV10's own forces, to 0.03 eV/Å unless a doubt says otherwise, by our optimiser, in which a learned potential only chooses the next point. Each energy is then a single point with a search for lower electronic states, magnetic ones included. The values in HSE06-D3(BJ), rev-vdW-DF2 and RPBE are such single points on r²SCAN+rVV10's structures, and not those methods' own minima or saddles. RPBE has no dispersion term, so can put a state that dispersion binds, as it does a large adsorbed molecule, far too high.", "search": "Where a state's sites or forms were searched, that was done with the potential PET-MAD (PET-MAD-S 1.6, learned from r²SCAN without spin), with D3(BJ) added. DFT relaxed the lowest few, and its lowest is given, passing over any that were seen to have split or swapped atoms. A lower form may exist.", "warnings": "The optimiser's points go through the program's interface for dynamics, which can warn of a trajectory's energy whenever the search jumps to an unrelated structure. A real change of electronic state at a given structure shows against its single point, and is then listed as a doubt."}, "known_errors": ["This sort of energy hasn't been checked against measurements.", "On our structures, mostly of non-metals, VASP's single points repeated 133 of r²SCAN+rVV10's barriers to 0.008 eV on average (1% of their mean size), and 159 reaction energies to 0.012 eV (1%). A finer k-mesh moved such values by under 0.01 eV on average (under 1%), and by 0.17 eV at most.", "Energies are electronic ones, extrapolated to no smearing, with no zero-point, thermal or entropy terms and no spin–orbit coupling. They hold for this slab and coverage, and the slab's size wasn't varied for this case."], "values": [{"quantity": "incorporation energy", "definition": "The change in energy as an adatom of P and one Si atom of the top layer swap roles, which is negative where that is favoured. Each adatom is in the lowest place that was found near the site, other than those in which it enters the lattice, which can be lower. No path between the two was calculated.", "eV": {"r²SCAN+rVV10": -0.5, "HSE06-D3(BJ)": -0.47, "rev-vdW-DF2": -0.46, "RPBE": -0.43}, "agreement": "The slab's 3 methods with dispersion agree on the sign, and span 0.04 eV, or 8% of r²SCAN+rVV10's value. RPBE, without dispersion, has the same sign as r²SCAN+rVV10."}], "notes": ["HSE06-D3(BJ)'s values are less sure, since the program warned of the state “P as an adatom” and the state “P in the top layer, and the Si atom that it displaced as an adatom nearby” (dispersion reference change)."], "states": {"about": "All of these are r²SCAN+rVV10's, unless a key names another method. An atom's number is its place in the cell, and a bonded neighbour is any atom within about 1.3 times the sum of the covalent radii, which at a saddle can be a mere contact. Bader's charges are left out where their basins were doubtful, and on a slab with covalent bonds between like atoms, where their signs can mislead. Löwdin's are on another scale, and are too positive by the electrons that their orbitals miss, as their mean shows. Atoms' moments are Hirshfeld's. A slab's gap and edges are those of the whole thin slab at its k-points, surface states and underside included, so they aren't the material's own. Those points omit Γ, so they can overstate even the slab's gap, and serve only to compare states. The dipole is the whole cell's, and is positive where its positive end is on top.", "each": [{"state": "P as an adatom", "formula": "Si₁₁₂PH₃₂", "forms_relaxed_by_dft": 3, "bonded_neighbours_Å": {"P145": "Si10 2.26, Si26 2.26, Si14 2.28", "Si11": "Si23 2.30, Si27 2.30, Si12 2.34"}, "loewdin_charges_e": {"P145": -0.06, "Si11": 0.26, "mean of all atoms": 0.04}, "moments_muB": {"cell": 1.0, "Si9": 0.55}, "gap_eV": {"r²SCAN+rVV10": 0.77, "HSE06-D3(BJ)": 1.12}, "band_edges_from_the_vacuum_eV": {"r²SCAN+rVV10": {"highest_filled": -5.32, "lowest_empty": -4.55}, "HSE06-D3(BJ)": {"highest_filled": -5.47, "lowest_empty": -4.35}}, "dipole_e_Å": -0.26, "positions_Å": "Si10 2.82 7.60 15.09; Si11 8.43 7.46 14.71; Si12 10.63 7.47 15.51; Si14 2.68 11.06 15.06; Si23 7.55 5.46 13.97; Si26 3.71 9.32 13.66; Si27 7.52 9.44 13.98; P145 3.95 9.37 15.91"}, {"state": "P in the top layer, and the Si atom that it displaced as an adatom nearby", "formula": "Si₁₁₂PH₃₂", "forms_relaxed_by_dft": 8, "bonded_neighbours_Å": {"Si145": "Si12 2.33, Si8 2.36, Si24 2.41", "P11": "Si23 2.27, Si27 2.28, Si12 2.31"}, "loewdin_charges_e": {"Si145": 0.0, "P11": -0.16, "mean of all atoms": 0.04}, "moments_muB": {"cell": 1.0, "Si7": 0.57}, "gap_eV": {"r²SCAN+rVV10": 0.88, "HSE06-D3(BJ)": 1.22}, "band_edges_from_the_vacuum_eV": {"r²SCAN+rVV10": {"highest_filled": -5.39, "lowest_empty": -4.51}, "HSE06-D3(BJ)": {"highest_filled": -5.55, "lowest_empty": -4.33}}, "dipole_e_Å": -0.25, "positions_Å": "Si8 10.46 3.86 15.23; P11 7.92 7.48 15.27; Si12 10.22 7.31 15.18; Si23 7.51 5.71 13.92; Si24 11.15 5.60 13.73; Si27 7.58 9.32 13.96; Si145 11.65 5.71 16.08"}]}, "run_times": ["relaxations with the learned potential PET-MAD and D3(BJ), 2 runs (145 atoms): 399 to 442 s each on 8 vCPUs (AMD EPYC, Intel Xeon).", "r²SCAN+rVV10 relaxation in our DFT code, with the learned potential PET-MAD choosing the steps, 11 runs (145 atoms): 160 to 1,569 s each on 16 vCPUs (AMD EPYC, Intel Xeon).", "r²SCAN+rVV10 single point in our DFT code, with a search for lower electronic states, 11 runs (145 atoms): 96 to 278 s each on 16 vCPUs (AMD EPYC, Intel Xeon).", "rev-vdW-DF2 single point in our DFT code, with a search for lower electronic states, 2 runs (145 atoms): 208 to 608 s each on 16 vCPUs (AMD EPYC 9755, Intel Xeon).", "RPBE single point in our DFT code, with a search for lower electronic states, 2 runs (145 atoms): 191 to 204 s each on 16 vCPUs (Intel Xeon).", "HSE06-D3(BJ) single point in our DFT code, with a search for lower electronic states, 2 runs (145 atoms): 377 to 759 s each on 16 vCPUs (AMD EPYC, Intel Xeon)."]}